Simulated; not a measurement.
{"formula": "K2GaI5", "space_group": "I4mm", "property": "effective masses", "method": {"name": "r²SCAN+rVV10 without spin–orbit coupling or phonons, as the bare bands' conductivity masses, averaged over each edge's carriers at 300 K", "program": "The DFT code and BoltzTraP2 26.3.1", "known_error": "In our tests against HSE06 with spin–orbit coupling, r²SCAN's mean masses were 8% off for the electrons of 12 semiconductors and 13% off for the holes of nine, which were mostly too light."}, "notes": ["A carrier's mass is the harmonic mean over directions.", "The distance to the next band is the least at one k-point, among the states within 0.1 eV of the edge.", "Spin–orbit coupling on its heavy atoms can change the masses markedly.", "Coordinates of k are in the reciprocal axes of the conventional cell.", "The remaining notes are on the crystal's structure and ground state.", "The gap of a halide in r²SCAN+rVV10 is typically 25 to 35% too narrow, by our tests.", "With spin–orbit coupling a gap in r²SCAN+rVV10 is usually too narrow, so it needn't be nearer the real one than the gap without."], "structure": {"cell": {"a": 8.545, "c": 9.414}, "sites": [["K", "4b", 0, 0.5, 0], ["Ga", "2a", 0, 0, 0.1971], ["I", "2a", 0, 0, 0.9257], ["I", "8c", 0.2221, 0.2221, 0.2569]], "relaxed_in": "r²SCAN+rVV10", "starting_structure": "a guess, made by putting other elements into a known structure and scaling its cell"}, "values": {"electron_mass_mₑ": 0.49, "electron_masses_by_direction_mₑ": {"in the ab plane": 0.37, "along c": 1.3}, "electron_density_of_states_mass_mₑ": 0.52, "effective_density_of_conduction_states_at_300_K_per_cm3": 9.4e+18, "conduction_bottom_at": "Γ", "distance_to_the_next_conduction_band_eV": 2.13, "hole_mass_mₑ": 1.0, "hole_masses_by_direction_mₑ": {"in the ab plane": 0.75, "along c": 3.5}, "hole_density_of_states_mass_mₑ": 3.3, "effective_density_of_valence_states_at_300_K_per_cm3": 1.5e+20, "valence_top_at": "near k = (0.33, 0, 0)", "distance_to_the_next_valence_band_eV": 0.24}, "ground_state": {"method": "r²SCAN+rVV10", "program": "dft", "energy_above_hull_meV_per_atom": 130, "magnetic_order": "none"}, "run_times": {"this_property": ["r²SCAN+rVV10 single point with band energies, 2 runs (8 atoms, 3×3×3 k-mesh): 10 s (bands at 27 k-points) and 11 s (bands at 1 k-point) on 4 vCPUs.", "r²SCAN+rVV10 single point with band energies, 5 runs (8 atoms, 3×3×3 k-mesh): from 14 s (bands at 111 k-points) to 28 s (bands at 320 k-points) on 16 vCPUs (Intel Xeon), summing to 99 s.", "BoltzTraP2, band interpolation and Boltzmann transport (8 atoms, 4 bands, 513 irreducible k-points): 9 s on 4 vCPUs (AMD EPYC).", "Together these used 28 vCPU-minutes."]}}